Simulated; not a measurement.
{"formula": "K8TiAs4", "space_group": "Fd-3m", "property": "phonon spectrum", "method": {"name": "harmonic phonons by finite displacements in r²SCAN+rVV10", "program": "The DFT code for the forces and phonopy 4.13 for the interpolation, with our own scripts for the force constants and sums", "known_error": "In our tests of r²SCAN on insulators without moments, the highest optical frequency at Γ, without any longitudinal shift, was typically 1.3% from the measured one (91 crystals) and the entropy at 298 K 1.2% (62), with nine in ten within about 6 and 4%, but one soft polar mode was 30% too low."}, "notes": ["The force constants are from frozen waves at 2 distinct wavevectors, on a superlattice that is at least 15 Å across.", "The LO–TO splitting is from Born charges and ε∞ found by perturbation theory with r²SCAN.", "The optical frequencies at Γ are without the shift of the longitudinal modes.", "The sums over the modes are given whether or not the crystal survives to each temperature, and leave out anharmonicity and thermal expansion.", "An instability between the calculated wavevectors could be missed, as could a weak one to a uniform strain.", "The Debye temperature is that of a Debye spectrum with the same mean frequency, and can lie far from the usual one, which rests on the sound waves.", "The dispersion's lines are in the reciprocal axes of the conventional cell, and run from Γ up to the wave that doubles the primitive cell. A point with * is interpolated, which is least sure for the lowest branches, and can make a real mode imaginary. At ζ = 0 the longitudinal modes have their shift for that direction."], "caution": "The crystal's structure or ground state is in some doubt; see the notes after the results.", "structure": {"origin_choice": 2, "cell": {"a": 15.202}, "sites": [["K", "16c", 0, 0, 0], ["K", "48f", 0.4029, 0.125, 0.125], ["Ti", "8a", 0.125, 0.125, 0.125], ["As", "32e", 0.222, 0.222, 0.222]], "relaxed_in": "r²SCAN+rVV10", "starting_structure": "a guess, made by putting other elements into another crystal's structure, and relaxing or resizing it with learned potentials"}, "values": {"has_imaginary_modes": false, "highest_frequency_cm-1": 276, "optical_frequencies_at_gamma_cm-1": [63, 63, 63, 76, 76, 76, 76, 76, 77, 77, 77, 77, 77, 80, 80, 80, 86, 86, 86, 94, 94, 94, 96, 96, 96, 97, 97, 97, 103, 103, 103, 107, 107, 107, 110, 110, 110, 111, 114, 114, 114, 120, 120, 120, 120, 120, 122, 122, 122, 128, 128, 128, 136, 136, 138, 138, 138, 138, 138, 138, 152, 152, 152, 161, 161, 161, 169, 182, 184, 255, 255, 255, 269, 269, 269], "highest_longitudinal_frequency_at_gamma_cm-1": 276, "frequencies_at_zone_boundary_cm-1": {"X": [37, 37, 55, 55, 61, 61, 63, 63, 66, 66, 75, 75, 82, 82, 86, 86, 87, 87, 88, 88, 89, 89, 94, 94, 95, 95, 96, 96, 97, 97, 103, 103, 106, 106, 107, 107, 110, 110, 110, 110, 113, 113, 113, 113, 113, 113, 115, 115, 117, 117, 125, 125, 127, 127, 132, 132, 136, 136, 142, 142, 145, 145, 145, 145, 149, 149, 159, 159, 170, 170, 186, 186, 258, 258, 259, 259, 269, 269]}, "dispersion_cm-1": {"(ζ, 0, 0)": {"ζ = 0": [0, 0, 0, 63, 63, 63, 76, 76, 76, 76, 76, 77, 77, 77, 77, 77, 80, 80, 80, 86, 86, 86, 94, 94, 94, 96, 96, 97, 97, 97, 100, 103, 103, 105, 107, 107, 107, 110, 110, 110, 111, 114, 114, 114, 120, 120, 120, 120, 122, 122, 122, 123, 128, 128, 128, 136, 136, 138, 138, 138, 138, 138, 143, 152, 152, 152, 161, 161, 169, 179, 182, 184, 255, 255, 255, 269, 269, 276], "ζ = 1/2*": [24, 24, 37, 59, 59, 67, 69, 69, 70, 73, 74, 75, 75, 76, 84, 84, 84, 86, 87, 89, 89, 91, 91, 93, 95, 95, 96, 97, 97, 100, 100, 102, 102, 103, 106, 107, 107, 107, 108, 109, 113, 113, 113, 115, 117, 118, 118, 119, 120, 123, 125, 126, 126, 129, 129, 132, 135, 135, 140, 141, 142, 142, 142, 150, 151, 151, 161, 161, 168, 176, 183, 186, 255, 255, 260, 265, 265, 275], "ζ = 1": [37, 37, 55, 55, 61, 61, 63, 63, 66, 66, 75, 75, 82, 82, 86, 86, 87, 87, 88, 88, 89, 89, 94, 94, 95, 95, 96, 96, 97, 97, 103, 103, 106, 106, 107, 107, 110, 110, 110, 110, 113, 113, 113, 113, 113, 113, 115, 115, 117, 117, 125, 125, 127, 127, 132, 132, 136, 136, 142, 142, 145, 145, 145, 145, 149, 149, 159, 159, 170, 170, 186, 186, 258, 258, 259, 259, 269, 269]}, "(ζ, ζ, 0)": {"ζ = 0": [0, 0, 0, 63, 63, 63, 76, 76, 76, 76, 76, 77, 77, 77, 77, 77, 80, 80, 80, 86, 86, 86, 94, 94, 94, 96, 96, 97, 97, 97, 100, 103, 103, 105, 107, 107, 107, 110, 110, 110, 111, 114, 114, 114, 120, 120, 120, 120, 122, 122, 122, 123, 128, 128, 128, 136, 136, 138, 138, 138, 138, 138, 143, 152, 152, 152, 161, 161, 169, 179, 182, 184, 255, 255, 255, 269, 269, 276], "ζ = 1/2*": [27, 35, 48, 55, 56, 57, 68, 72, 72, 75, 76, 77, 78, 80, 81, 81, 82, 86, 87, 89, 91, 92, 93, 94, 94, 95, 95, 99, 99, 100, 100, 102, 102, 103, 104, 105, 105, 107, 107, 109, 110, 112, 114, 115, 115, 117, 121, 122, 124, 124, 125, 126, 128, 128, 128, 132, 133, 135, 138, 140, 142, 143, 145, 148, 150, 151, 160, 161, 169, 170, 184, 186, 257, 258, 258, 264, 266, 271], "ζ = 1": [37, 37, 55, 55, 61, 61, 63, 63, 66, 66, 75, 75, 82, 82, 86, 86, 87, 87, 88, 88, 89, 89, 94, 94, 95, 95, 96, 96, 97, 97, 103, 103, 106, 106, 107, 107, 110, 110, 110, 110, 113, 113, 113, 113, 113, 113, 115, 115, 117, 117, 125, 125, 127, 127, 132, 132, 136, 136, 142, 142, 145, 145, 145, 145, 149, 149, 159, 159, 170, 170, 186, 186, 258, 258, 259, 259, 269, 269]}, "(ζ, ζ, ζ)": {"ζ = 0": [0, 0, 0, 63, 63, 63, 76, 76, 76, 76, 76, 77, 77, 77, 77, 77, 80, 80, 80, 86, 86, 86, 94, 94, 94, 96, 96, 97, 97, 97, 100, 103, 103, 105, 107, 107, 107, 110, 110, 110, 111, 114, 114, 114, 120, 120, 120, 120, 122, 122, 122, 123, 128, 128, 128, 136, 136, 138, 138, 138, 138, 138, 143, 152, 152, 152, 161, 161, 169, 179, 182, 184, 255, 255, 255, 269, 269, 276], "ζ = 1/4*": [18, 18, 36, 60, 60, 61, 71, 71, 74, 74, 75, 75, 76, 77, 81, 81, 81, 86, 86, 86, 90, 90, 93, 93, 94, 95, 98, 98, 99, 99, 100, 102, 102, 102, 104, 104, 104, 109, 109, 110, 111, 113, 113, 117, 118, 118, 121, 121, 124, 124, 124, 125, 127, 127, 128, 133, 133, 136, 138, 138, 142, 142, 142, 151, 151, 152, 161, 161, 168, 175, 183, 185, 256, 256, 258, 267, 267, 274], "ζ = 1/2*": [29, 29, 52, 52, 60, 62, 67, 71, 71, 73, 73, 76, 80, 80, 83, 83, 84, 86, 86, 87, 88, 88, 92, 96, 96, 97, 97, 98, 100, 100, 100, 100, 100, 102, 102, 106, 106, 107, 107, 109, 109, 110, 111, 117, 117, 122, 122, 123, 123, 123, 124, 126, 128, 128, 128, 133, 133, 136, 138, 138, 141, 145, 145, 148, 148, 151, 161, 161, 166, 172, 184, 186, 256, 256, 260, 264, 264, 273]}}, "density_of_states": {"bin_width_cm-1": 20, "percent_of_modes": [0, 2, 4, 11, 21, 22, 15, 9, 5, 3, 0, 0, 3, 4]}, "mean_frequency_cm-1": 120, "mean_frequency_by_element_cm-1": {"K": 108, "Ti": 225, "As": 116}, "debye_temperature_of_the_mean_frequency_K": 230, "widest_gap_cm-1": 69, "branch_groups": [{"branches": 66, "range_cm-1": [0, 152], "kinetic_energy_percent": {"K": 67, "As": 31}}, {"branches": 6, "range_cm-1": [159, 186], "kinetic_energy_percent": {"K": 56, "As": 43}}, {"branches": 6, "range_cm-1": [255, 276], "kinetic_energy_percent": {"Ti": 78, "As": 16}}], "zero_point_energy_meV_per_atom": 22.3, "vibrational_free_energy_meV_per_atom": {"50 K": 21, "100 K": 15, "200 K": -10, "298 K": -48, "600 K": -207, "1000 K": -477}, "vibrational_entropy_J_per_K_mol_atoms": {"50 K": 5.9, "100 K": 16.7, "200 K": 31.7, "298 K": 41.2, "600 K": 58.4, "1000 K": 71.0}, "isochoric_heat_capacity_J_per_K_mol_atoms": {"50 K": 11.3, "100 K": 19.4, "200 K": 23.3, "298 K": 24.1, "600 K": 24.7, "1000 K": 24.9}, "isochoric_specific_heat_at_298_K_J_per_g_K": 0.475, "mean_on_site_force_constant_N_per_m": {"K": 30, "Ti": 157, "As": 69}, "rms_displacement_along_one_axis_at_298_K_Å": {"K": 0.159, "Ti": 0.107, "As": 0.123}, "rms_displacement_along_one_axis_at_0_K_Å": {"K": 0.067, "Ti": 0.046, "As": 0.048}}, "ground_state": {"method": "r²SCAN+rVV10", "program": "dft", "energy_above_hull_meV_per_atom": 0, "magnetic_order": "none"}, "notes_on_the_results": {"notes": ["The zone's boundary is listed only where a wave doubles the cell. The softest mode there has 50% of its kinetic energy on K and 43% on As, and moves the atoms mostly across the wavevector. K moves furthest.", "The remaining notes are on the crystal's structure and ground state.", "At its size, the gap in r²SCAN+rVV10 is typically 20 to 40% too narrow, by our tests, and can be under half the real one."]}, "run_times": {"this_property": ["r²SCAN+rVV10 single point, 13 runs: from 7 s (26 atoms, 4×4×4 k-mesh) to 4.0 min (52 atoms, 32 k-points) on 16 vCPUs, summing to 24 min.", "r²SCAN DFPT permittivity and Born charges with their ground state (26 atoms, 4×4×4 k-mesh, further k-points of its own for the field's response): 59 s on 16 vCPUs (Intel Xeon).", "phonopy, phonon spectrum and thermal properties from given force constants (26 atoms): 3 s on 4 vCPUs (AMD EPYC).", "phonopy, phonon density of states from given force constants (26 atoms): 2 s on 4 vCPUs (AMD EPYC).", "phonopy, phonon dispersion from given force constants (26 atoms): 2 s on 4 vCPUs (AMD EPYC).", "Together these used 6.6 vCPU-hours."]}}